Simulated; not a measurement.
{"reaction": "B(CH3)3 + SiCl2 → CH3B(CH3)SiCl2CH3", "what": "Insertion in the gas: SiCl2 inserts into the B–CH3 bond.", "about": "One reaction of two uncharged molecules in the gas. The first is a precursor for atomic layer or chemical vapour deposition, a fragment of one or the product of its earlier exchanges, and the other a co-reactant, etchant, by-product or radical that it may meet. Such reactions run where doses overlap, and are only analogues of those on a surface. The reaction was listed by rule, so the same pair may react faster in another way, and its molecules may never have been made. Each is taken as a monomer, though some, such as BH3 and many of Al's, dimerise. Formulas show which atoms are joined, and no multiple bonds.", "method": {"program": "PySCF 2.15.1, in Gaussian basis sets with density fitting. Elements beyond Kr have scalar-relativistic core potentials, and lighter ones no relativity.", "search": "The learned potential OrbMol-v2 searched each molecule's shapes, conformers and spins. It sought the path from random guesses with the bonds half made, and by drawing the free molecules together, and followed each saddle down on both sides. Isomers of one complex are taken to interconvert freely.", "structures": "The lowest few forms of each molecule and the lowest path's saddles were relaxed in ωB97X-D3(BJ), in def2-TZVP with def2-SVP on C and H. So were that path's intermediates, and the reactants' complex and the deepest one where the potential binds them by over 34 kJ/mol, in one whole spin. That functional also gave the harmonic vibrations (by finite differences), the dipoles, the Mayer bond orders and the Hirshfeld charges, whose free atoms are spherical, spin-restricted Hartree–Fock ones.", "energies": "Single points on those structures in def2-TZVPD, with no counterpoise correction. ωB97M-V is the main method, and each molecule has the spin that is lowest in it. Open shells are unrestricted, and so is a singlet saddle, pair's complex or molecule with a partly filled d shell, where ωB97X-D3(BJ) finds that lower. Those states were tested for stability only in that functional, from which the others start. The d⁰ molecules of Cr, Ru and Os were tested too, unless a doubt says otherwise, but are taken as open shells only where all four functionals prefer that by 8 kJ/mol or more, since exact exchange favours it. Other singlet molecules are restricted and untested. r²SCAN has no exact exchange, and usually puts barriers too low. Spin–orbit coupling is left out, but for the levels of free O, OH and halogen atoms, which are from separate first-order PBE0 runs in our DFT code.", "CCSD(T)": "On restricted Hartree–Fock orbitals with a frozen core, in def2-TZVPP, plus MP2's change on going to def2-QZVPP. It isn't extrapolated to a complete basis. Transition metals' outer s and p shells, and the d shells of Ga to Br and In to I, are correlated in these valence bases with no counterpoise correction, which overbinds their saddles and complexes (by up to 26 kJ/mol, or 39%, in a few tests in MP2).", "thermal_terms": "Ideal gases at 1 bar, of rigid rotors with unscaled harmonic vibrations, each in one conformer. The entropy of modes under about 100 cm⁻¹ is damped by Grimme's formula. All the methods share these terms."}, "known_errors": ["Against measurements on small molecules, ωB97M-V missed three of our five marks. Its reaction enthalpies are off by 7 kJ/mol on average (8%) in 27 cases with no transition metal, which passed, and by 20 (24%) in 14 with one, which missed. Its 16 rates of abstraction are off threefold on average, which passed. Its 12 other rates are off twentyfold, and their changes between like cases by 106%, which missed. The worst are its only two of transition metals: Ti(NMe2)4 with NH3 is ten million times too slow, for no known reason, and Fe(CO)4 with H2, which changes spin, 20,000 times too fast. Its 20 activation energies are off by 7 kJ/mol (42%), which missed. In that order CCSD(T), which lacks that Ti case, is off by 6%, 16%, elevenfold, eightfold and 21%. Four more cases have no calculated rate. Nearly all the rates are of silanes and germanes, and none is of Mo, W, Ru, Rh or Ir, nor of an exchange between centres, a silylation, an addition to an oxo or a transfer of O.", "In 47 random cases with a rate, most of them small, a separate search from other random starts gave one over ten times higher in 1 (2%), by 300,000 times, and over ten times lower in 2.", "DFT refines only the potential's lowest saddle for a stage, unless that fails. "], "molecules": {"B(CH3)3": {"spin": "singlet", "reacting_bonds": ["B–C 1.58 Å, order 1.19"], "charges_e": ["B +0.20"], "dipole_D": 0.02, "symmetry_number": 6}, "SiCl2": {"spin": "singlet", "dipole_D": 0.89, "symmetry_number": 2}, "CH3B(CH3)SiCl2CH3": {"spin": "singlet", "reacting_bonds": ["B–Si 2.02 Å, order 0.90", "Si–C 1.85 Å, order 1.17"], "charges_e": ["B +0.10", "Si +0.30"], "dipole_D": 2.77, "symmetry_number": 1}}, "the_parted_bond_in_the_product": "B–C 3.33 Å, order 0.00", "reaction_enthalpy_at_298_K_kJ_mol": {"ωB97M-V": -124.9, "PW6B95-D3(BJ)": -129.9, "PBE0-D3(BJ)": -147.4, "r²SCAN-D4": -148.0, "CCSD(T)": -135.4, "range": "23.1 kJ/mol, 17% of their mean size", "signs": "agree"}, "of_which_zero_point_kJ_mol": 6.1, "reaction_entropy_at_298_K_J_mol_K": -154.7, "ωB97M-V_reaction_free_energy_at_1_bar_kJ_mol": {"100 °C": -67.0, "200 °C": -51.4, "300 °C": -36.2, "400 °C": -21.1}, "paths": [{"whole_spin": "singlet", "tries": 128, "path": "The lowest found, which DFT didn't confirm whole, so it has no rate. A lower one may exist.", "stages": [{"no_saddle_in_DFT": "The potential has one between the reactants' complex and the product. DFT converged no saddle from it.", "electronic_energy_of_the_potentials_saddle_over_the_free_reactants_kJ_mol": {"ωB97M-V": -13.2, "PW6B95-D3(BJ)": -22.4, "PBE0-D3(BJ)": -32.2, "r²SCAN-D4": -30.7, "range": "19.0 kJ/mol, 77% of their mean size", "signs": "agree"}}]}], "run_times": ["search over shapes, conformers and spins, with the learned potential OrbMol-v2, 3 runs (3 to 16 atoms): 10 to 24 s each on 4 vCPUs (AMD EPYC, Intel Xeon).", "ωB97X-D3(BJ) relaxations and vibrations, and single points in four functionals, in PySCF, 2 runs (3 to 13 atoms): 74 to 238 s each on 4 vCPUs (AMD EPYC).", "ωB97X-D3(BJ) relaxations and vibrations, and single points in four functionals, in PySCF (16 atoms): 595 s on 8 vCPUs (Intel Xeon).", "search for a reaction's path, with the learned potential OrbMol-v2, 2 runs (16 atoms): 391 to 486 s each on 16 vCPUs (AMD EPYC).", "ωB97X-D3(BJ) saddle search and vibrations, and single points in four functionals, in PySCF (16 atoms): 6,074 s on 8 vCPUs (Intel Xeon).", "CCSD(T) in a triple-zeta basis, and MP2 in that and a quadruple-zeta one, in PySCF (13 atoms): 343 s on 8 vCPUs (AMD EPYC).", "CCSD(T) in a triple-zeta basis, and MP2 in that and a quadruple-zeta one, in PySCF (3 atoms): 32 s on 4 vCPUs (AMD EPYC).", "CCSD(T) in a triple-zeta basis, and MP2 in that and a quadruple-zeta one, in PySCF (16 atoms): 1,892 s on 16 vCPUs (AMD EPYC)."]}